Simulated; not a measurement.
{"material": "Fm-3m PbF₂(110) on Pm-3m KZnF₃(110)", "family": "junctions of semiconductors and insulators", "design": {"substrate": "KZnF3", "film": "PbF2", "fit": 1}, "method": "One abrupt interface between two stoichiometric slabs in vacuum, at 0 K, with the film strained to the substrate. Indices are on the axes of each space group's standard setting. Each crystal was relaxed beforehand in r²SCAN+rVV10 in VASP. The learned potential PET-MAD ranked its faces and endings, and with D3 chose the arrangement, and but for magnetic metals and some other magnets set the film's thinning and inner displacements and each slab's far face, which DFT holds as they are. r²SCAN+rVV10 in our DFT code (PAW, 480 eV, dipole correction) relaxed up to 6 Å on each side of the interface, and the same atoms of each slab alone, for up to three pairs of endings. The values are those of the pair with the highest work of separation less the cost of its two cuts, which is the potential's less what the bare slabs gain in DFT. Band edges are those of the unstrained bulk crystals in HSE06, plus any spin–orbit shift, lined up by the atoms' potentials in each slab's middle, and followed to the interface along any field there. The spin–orbit shifts of PbF₂ are HSE06's own, on that build. They're how far the whole zone's edges move, against the mean potential, when the coupling is turned on. The spin–orbit shifts of KZnF₃ are from r²SCAN in VASP.", "check_against_measurements": {"summary": "The valence offsets were compared with published measurements on 103 pairs, whatever face was measured, and the conduction offsets on 40, many of them derived from measured gaps. They were 0.91 and 0.93 eV off (root mean square). Half of the valence offsets were within 0.38 eV, but 19 missed by over 1 eV, and the worst by 3.9 eV. Sorted afterwards, those with a face that is said to be made neutral by a partly filled plane, or with a warning of a field, did no better than predicting no change, and those with a gap of over 6 eV were about 1.2 eV off. The work and the dipole are unchecked. About a fifth of the library was added after this comparison: most of its magnets, ordered alloys and semimetals, every crystal of over 24 atoms, and those with Pr, Nd or a noble gas.", "properties": {"valence offset": {"bar": "missed, with a mean error in a change of 0.92 eV, against a bar of 0.35 and 1.76 for predicting no change", "least_change_taken_as_resolved": "0.95 eV"}, "conduction offset": {"bar": "missed, with a mean error in a change of 0.70 eV, against a bar of 0.35 and 1.42 for predicting no change", "least_change_taken_as_resolved": "0.95 eV"}}}, "known_limit": "Our DFT code often warns that a k-mesh, which is shifted off Γ, lacks the crystal's symmetry. For 107 bulk crystals with that warning, the HSE06 gaps were within 0.1 eV of VASP's. Its effect on the slabs is untested.", "warnings": ["Nothing tests how far the two crystals would react in time, or whether this interface could be grown. Other faces, endings or oxygen contents can give very different values."], "caution": "Some of these results are doubtful; see the notes after them.", "substrate": {"formula": "KZnF3", "space_group": "Pm-3m", "lattice_lengths_A": [4.034, 4.034, 4.034], "face": "(110)", "cells_in_the_ending": 1, "outer_planes_before_relaxing": "F, KZnF at 1.4 Å, F₂ at 2.9 Å (the cut goes through a plane of F₂, and leaves it partly filled, with F)", "on_the_relaxed_bare_face": "each element's outermost atom lies at a depth of 0.0 Å for F, 1.0 Å for K and 1.2 Å for Zn", "hse06_gap_eV": 6.38, "r2scan_rvv10_gap_without_spin_orbit_coupling_eV": 4.61, "spin_orbit_coupling_included": true, "bare_ionisation_energy_eV": 9.13, "bare_electron_affinity_eV": 2.76}, "film": {"formula": "PbF2", "space_group": "Fm-3m", "lattice_lengths_A": [5.894, 5.894, 5.894], "face": "(110)", "cells_in_the_ending": 1, "outer_planes_before_relaxing": "PbF₂, PbF₂ at 2.1 Å", "on_the_relaxed_bare_face": "each element's outermost atom lies at a depth of 0.0 Å for Pb and 0.1 Å for F", "note": "The lattice lengths are the unstrained crystal's, and the bare levels the strained film's.", "hse06_gap_eV": 5.32, "r2scan_rvv10_gap_without_spin_orbit_coupling_eV": 4.88, "spin_orbit_coupling_included": true, "bare_ionisation_energy_eV": 7.11, "bare_electron_affinity_eV": 1.79}, "fit": "1 cell of PbF₂(110) on 1 of KZnF₃(110), with [1-10] along [001], in 23.0 Å² and 62 atoms; the film is strained by −3.2% and −3.2% in the plane and +3.5% along its normal", "values": {"valence_offset_eV": 0.5, "conduction_offset_eV": -0.55, "work_of_separation_J_per_m2": 0.77, "shortest_distance_across_A": 2.03, "interface_dipole_eV": -1.52, "alignment": "straddling (type I), with the lower conduction edge in PbF₂ and the higher valence edge in PbF₂"}, "standard_errors": {}, "definitions": {"valence_offset_eV": "The film's valence edge less the substrate's.", "conduction_offset_eV": "The film's conduction edge less the substrate's.", "work_of_separation_J_per_m2": "The energy to part the interface into two relaxed slabs, with the film still strained.", "shortest_distance_across_A": "The shortest distance between an atom of the substrate and one of the film.", "interface_dipole_eV": "How far joining raises the film's levels against the substrate's, from where a common vacuum level puts them."}, "search": ["the learned potential PET-MAD, with D3's dispersion, relaxed 32 placings, and has a work of separation of 0.70 J/m² for this one", "KZnF₃ ends, before relaxing and in one cell of its face, in F, KZnF at 1.4 Å, F₂ at 2.9 Å (the cut goes through a plane of F₂, and leaves it partly filled, with F)", "PbF₂ ends, before relaxing and in one cell of its face, in PbF₂, PbF₂ at 2.1 Å"], "other_endings": [], "bonding": "shortest distance across 2.03 Å (F–Zn, the film's atom first); contacts within 1.17 times their covalent radii and 0.7 Å of both atoms' shortest: F–Zn 4.3 per nm² at 2.03 Å", "structure": {"cell_A": [[4.034, 0.0, 0.0], [0.0, 5.706, 0.0], [0.0, 0.0, 51.2]], "symbols": "F K Zn F F F K Zn F F F K Zn F F F K Zn F F F K Zn F F F K Zn F F F K Zn F F Pb F F Pb F F Pb F F Pb F F Pb F F Pb F F Pb F F Pb F F Pb F F", "substrate_atoms": 35, "positions_from_the_learned_potential_A": [[2.02, 4.29, 6.67], [4.03, 5.52, 7.75], [2.01, 2.87, 7.89], [4.03, 2.56, 7.83], [2.02, 1.28, 9.08], [2.01, 4.13, 9.43], [4.03, 2.81, 10.7], [2.02, 5.7, 10.67], [0.0, 0.02, 10.68], [2.02, 4.28, 12.11], [2.02, 1.43, 12.11], [0.0, 0.0, 13.53], [2.02, 2.85, 13.53], [0.0, 2.85, 13.53], [2.02, 1.43, 14.96], [2.02, 4.28, 14.96], [0.0, 2.85, 16.39], [2.02, 0.0, 16.39], [0.0, 0.0, 16.39], [2.02, 4.28, 17.81], [2.02, 1.43, 17.81], [0.0, 0.0, 19.24], [2.02, 2.85, 19.24], [0.0, 2.85, 19.24], [2.02, 1.43, 20.67], [2.02, 4.28, 20.67], [0.0, 2.85, 22.08], [2.02, 5.7, 22.09], [4.03, 5.7, 22.09], [2.02, 4.27, 23.5], [2.02, 1.41, 23.53], [4.02, 0.0, 24.96], [2.03, 2.85, 24.93], [4.03, 2.84, 24.88], [1.97, 4.26, 26.38], [0.13, 2.82, 44.53], [2.15, 1.41, 44.46], [2.15, 4.22, 44.45], [2.15, 5.67, 42.53], [0.13, 4.15, 42.55], [0.13, 1.49, 42.55], [0.13, 2.82, 40.25], [2.15, 1.36, 40.25], [2.15, 4.27, 40.25], [2.15, 5.67, 38.11], [0.13, 4.2, 38.12], [0.13, 1.43, 38.11], [0.13, 2.82, 35.96], [2.15, 1.35, 35.96], [2.15, 4.29, 35.96], [2.15, 5.67, 33.8], [0.13, 4.2, 33.8], [0.13, 1.43, 33.8], [0.14, 2.82, 31.6], [2.16, 1.29, 31.57], [2.15, 4.34, 31.6], [2.15, 5.67, 29.52], [0.13, 4.36, 29.65], [0.13, 1.34, 29.55], [0.2, 2.86, 27.65], [1.97, 1.47, 26.42], [2.13, 2.92, 28.94]], "relaxed_positions_A": [[2.02, 4.29, 6.67], [4.03, 5.52, 7.75], [2.01, 2.87, 7.89], [4.03, 2.56, 7.83], [2.02, 1.28, 9.08], [2.01, 4.13, 9.43], [4.03, 2.81, 10.7], [2.02, 5.7, 10.67], [0.0, 0.02, 10.68], [2.02, 4.28, 12.11], [2.02, 1.43, 12.11], [0.0, 0.0, 13.53], [2.02, 2.85, 13.53], [0.0, 2.85, 13.53], [2.02, 1.43, 14.96], [2.02, 4.28, 14.96], [0.0, 2.85, 16.39], [2.02, 0.0, 16.39], [0.0, 0.0, 16.39], [2.02, 4.28, 17.81], [2.02, 1.43, 17.81], [0.0, 0.0, 19.24], [2.02, 2.85, 19.24], [0.0, 2.85, 19.24], [2.02, 1.43, 20.67], [2.02, 4.28, 20.67], [0.0, 2.85, 22.08], [2.02, 5.7, 22.09], [4.03, 5.71, 22.09], [2.02, 4.27, 23.51], [2.02, 1.41, 23.53], [4.02, -0.0, 24.96], [2.03, 2.85, 24.94], [4.03, 2.84, 24.87], [1.97, 4.26, 26.39], [0.13, 2.81, 44.49], [2.15, 1.41, 44.42], [2.15, 4.21, 44.4], [2.15, 5.67, 42.49], [0.13, 4.14, 42.5], [0.13, 1.48, 42.51], [0.13, 2.81, 40.21], [2.16, 1.36, 40.2], [2.15, 4.27, 40.21], [2.15, 5.67, 38.07], [0.13, 4.2, 38.07], [0.13, 1.43, 38.07], [0.13, 2.82, 35.91], [2.15, 1.35, 35.92], [2.15, 4.28, 35.91], [2.15, 5.67, 33.76], [0.13, 4.2, 33.76], [0.13, 1.43, 33.76], [0.14, 2.82, 31.57], [2.15, 1.28, 31.54], [2.15, 4.34, 31.57], [2.15, 5.67, 29.5], [0.13, 4.38, 29.65], [0.13, 1.34, 29.54], [0.21, 2.87, 27.66], [1.96, 1.47, 26.42], [2.13, 2.91, 28.95]], "largest_force_eV_per_A": 0.025}, "notes_on_the_results": {"warnings": ["KZnF₃'s bare levels, and so the dipole, are those of its partly filled plane, and may be far from a real surface's. So may the line-up, where the crystals hardly bond.", "In the slab of PbF₂, the elements' potentials have shifted from the bulk's by amounts that differ by 0.27 eV, and their mean places its edges.", "The joined cell has rearranged, moving an atom of F in PbF₂ by 2.2 Å, and another search could end elsewhere.", "The comparison with measurements had no search of the whole zone, and took every spin–orbit shift from r²SCAN, so it doesn't test how the edges of PbF₂ are found here."]}, "run_times": ["structure search with the learned potential PET-MAD and D3 (62 atoms): 292 s on 16 vCPUs (Intel Xeon).", "r²SCAN+rVV10 potentials and edges of a bulk crystal in our DFT code, 2 runs (3 to 5 atoms): 5 to 6 s each on 16 vCPUs (AMD EPYC).", "HSE06 band edges of a bulk crystal in our DFT code, 2 runs (3 to 5 atoms): 6 to 7 s each on 16 vCPUs (AMD EPYC).", "r²SCAN+rVV10 relaxation of a slab in our DFT code, 3 runs (27 to 62 atoms): 29 to 66 s each on 16 vCPUs (AMD EPYC).", "r²SCAN+rVV10 single point of a slab in our DFT code, 3 runs (27 to 62 atoms): 16 to 41 s each on 16 vCPUs (AMD EPYC).", "HSE06 band edges of KZnF₃, at listed points and over the zone, in our DFT code (5 atoms): 7 s on 16 vCPUs (AMD EPYC).", "HSE06 band edges of PbF₂, at listed points and over the zone, in our DFT code (3 atoms): 8 s on 16 vCPUs (AMD EPYC).", "HSE06 band edges of PbF₂ over the zone, without and with spin–orbit coupling, each started from r²SCAN, in our DFT code (3 atoms): 28 s on 16 vCPUs (Intel Xeon)."]}